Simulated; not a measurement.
{"property": "local vibrational modes of a defect", "host": "cubic BN", "formula": "BN", "defect": "Be on a site of B paired with Si on a site of B", "symbol": "Be_B–Si_B", "charge": "0", "space_group_of_the_host": "F-43m", "series": ["Local modes of Be on a site of B paired with another defect, in cubic BN", "Local modes of Be_B–Si_B in cubic BN, by charge", "Local modes of Be_B–Si_B(0) across hosts"], "method": "Every value is calculated by DFT, and not measured, in the plane-wave PAW program VASP 6.6.1, and is in the meta-GGA r²SCAN unless it's under another method's name. The cell has 96 sites, on the lattice of r²SCAN in our DFT code, with one mean-value k-point, a cutoff of 500 eV and the PAW files B_GW, Be, N_GW_new and Si. Each run began with a rough one in PBEsol. The form and spin that it starts from were the lowest at this charge in HSE06, in a search of many sites, shapes and spins in our DFT code, on an earlier build, in which this charge is stable for some Fermi levels. That leaves out states whose carrier spreads into the host's bands. Such a search misses a lower form in about 4% of cases. r²SCAN relaxed that start, and moved each light atom (Si#2 and Be#1) by ±0.02 Å along three axes. The other force constants began as the perfect supercell's in r²SCAN, with guessed springs for new bonds. Those that a local mode needs were then calculated, by further moves along it, until at least 95% of it lay along calculated moves. That analysis is by our own code. To compare methods, the screened hybrid HSE06 and the GGAs PBEsol and RPBE were each set to relax the defect in that cell, and to move one light atom there along its stiffest axis. All keep that one lattice. Each method's own would change its values. There is no dispersion term, spin–orbit coupling, temperature or zero-point expansion of the lattice.", "lab_check": "For modes of heavier atoms, r²SCAN passed a check against 45 measured lines in semiconductors, with none in an oxide. It found no mode for one. Its harmonic values of the rest were 2.0% off on average and 9% at worst, and its changes between defects in one host were 8% off, with the right sign in 269 of the 270 that were over 3%. HSE06 was about 2% off, and PBEsol and RPBE 3 to 4% too low. Over both H and heavier atoms, 45 isotope shifts were 4.6% off. Most of the measured lines were read in abstracts, reviews and tables, and no mode in a gap of the host's bands was among them.", "known_error": "In 95 defects in oxides, nitrides and other crystals with wide gaps, a cell of about twice this size changed local modes by 0.5% on average and 2.6% at most, but for one that relaxed otherwise. A 2×2×2 k-mesh changed those of about 120 defects by 0.2% on average and 3% at most. Harder PAW files at 950 eV changed 115 defects' modes by 0.5% on average and 7% at most. Moving every atom changed three defects' by at most 0.2%. A mode near a band's edge can count as local in one cell and not in another, and one can be missed if it's weakly localised, above all in a gap, or if it lies mostly on a displaced neighbour. Under 1,000 cm⁻¹ HSE06's values, which come from its forces, are now and then rough. ", "definitions": "A local mode here lies outside the perfect crystal's phonon bands (over 1% above their top, or in a gap and 2.5% clear of them), and has at least 30% of its kinetic energy on the light atoms and their neighbours. The defect's other atoms may have modes of their own, which are given apart, and only where they were calculated and lie over 2% above the bands. The point group is that of the atoms within about 3 Å of the defect, to 0.05 Å. Modes that it makes degenerate are given as one, at their mean, since the cell's shape and its k-points can split them, and can lower the point group too. Wavenumbers are harmonic unless they're called anharmonic, and are for each element's commonest isotope. Whether a mode shows in infrared absorption or Raman scattering isn't calculated. A light atom's force constants and own wavenumbers are with every other atom held, along its three principal axes, and aren't lines of a spectrum. Its quartiles are those of the wavenumbers among which its kinetic energy along that axis is shared once all atoms move. Inside the host's bands these are rough, since they rest mostly on the perfect crystal's force constants, and are no sharp lines. A small v is a vacancy.", "structure_in_r²SCAN": {"shape": "One Be lies on a 4-fold site of B, with 4 N at 1.62 to 1.66 Å. One Si lies on a 4-fold site of B, with 4 N at 1.65 to 1.69 Å. Those two atoms are 2.59 Å apart.", "point_group": "Cs", "atoms_Å": {"Be#1": "0.000 0.000 0.000", "Si#2": "1.831 -0.016 -1.832", "N#3": "-0.918 -0.967 0.924", "N#4": "-0.904 0.951 -0.998", "N#5": "0.994 0.948 0.911", "N#6": "0.917 -1.040 -0.915", "N#7": "0.876 0.964 -2.814", "N#8": "2.813 0.963 -0.874", "N#9": "2.817 -0.971 -2.817"}, "largest_force_left_eV/Å": 0.004}, "electrons_in_r²SCAN": {"net_spin_μB": 0, "least_gap_within_one_spin_at_the_k_point_eV": 5.52, "energies_of_other_net_spins_above_it_unrelaxed_eV": {"2 μB": 5.49}}, "top_of_the_host's_phonon_bands_in_r²SCAN": "1312 cm⁻¹, from the force constants of a perfect cell of 216 sites. Those lack the long-range field of the longest longitudinal optical waves, which may lie higher, or in a gap. Without that field a gap among the optical bands can also close, and a mode in it then isn't listed.", "local_modes": "In r²SCAN none was found about Si#2 and Be#1, whose motion is shared among the host's own modes, or only weakly localised.", "light_atoms_in_r²SCAN": [{"atom": "Si#2", "neighbours_Å": {"N#6": 1.65, "N#7": 1.684, "N#8": 1.685, "N#9": 1.69}, "principal_axes": [{"axis": "-0.43 -0.79 0.44", "force_constant_eV/Å²": 53.6, "own_wavenumber_cm⁻¹": 722, "quartiles_cm⁻¹": [390, 540, 960]}, {"axis": "-0.72 0.00 -0.69", "force_constant_eV/Å²": 47.8, "own_wavenumber_cm⁻¹": 682, "quartiles_cm⁻¹": [380, 540, 860]}, {"axis": "-0.55 0.62 0.57", "force_constant_eV/Å²": 45.4, "own_wavenumber_cm⁻¹": 664, "quartiles_cm⁻¹": [370, 520, 840]}]}, {"atom": "Be#1", "neighbours_Å": {"N#3": 1.623, "N#5": 1.647, "N#4": 1.648, "N#6": 1.661}, "principal_axes": [{"axis": "-0.58 -0.58 0.57", "force_constant_eV/Å²": 25.7, "own_wavenumber_cm⁻¹": 881, "quartiles_cm⁻¹": [680, 940, 1010]}, {"axis": "-0.71 0.03 -0.70", "force_constant_eV/Å²": 22.9, "own_wavenumber_cm⁻¹": 831, "quartiles_cm⁻¹": [640, 880, 960]}, {"axis": "-0.39 0.81 0.43", "force_constant_eV/Å²": 21.7, "own_wavenumber_cm⁻¹": 810, "quartiles_cm⁻¹": [640, 860, 920]}]}], "own_wavenumber_of_Be#1_along_its_stiffest_axis": {"by_method_cm⁻¹": {"r²SCAN": 881, "HSE06": 891, "PBEsol": 880, "RPBE": 885}, "methods'_range_as_%_of_their_mean": 1.2}, "bonds_by_method_Å": {"mean from Si#2 to N#6, N#7, N#8 and N#9": {"r²SCAN": 1.677, "HSE06": 1.68, "PBEsol": 1.686, "RPBE": 1.684}, "mean from Be#1 to N#3, N#5, N#4 and N#6": {"r²SCAN": 1.645, "HSE06": 1.647, "PBEsol": 1.646, "RPBE": 1.644}}, "host_crystal": {"primitive_cell_Å": ["1.8049 -1.8049 0.0000", "-1.8049 0.0000 -1.8049", "1.8049 1.8049 0.0000"], "supercell_matrices": {"96 sites": [[2, -2, 0], [4, 3, 3], [-2, 1, 3]]}}, "run_times": ["r²SCAN relaxation, force constants and local modes, in VASP, in the small cell (96 atoms): 572 s on 16 vCPUs (Intel Xeon).", "HSE06 relaxation and displacements, in VASP, in the small cell (96 atoms): 727 s on 16 vCPUs (Intel Xeon).", "PBEsol relaxation and displacements, in VASP, in the small cell (96 atoms): 146 s on 16 vCPUs (AMD EPYC).", "RPBE relaxation and displacements, in VASP, in the small cell (96 atoms): 79 s on 16 vCPUs (AMD EPYC).", "r²SCAN single point at another spin, in VASP, in the small cell (96 atoms): 87 s on 16 vCPUs (AMD EPYC)."]}